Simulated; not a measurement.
{"material": "P-3m1 HfS₂(0001) on Pmn2₁ Cu₂HgSiS₄(010)", "family": "junctions of semiconductors and insulators", "design": {"substrate": "Cu2HgSiS4", "film": "HfS2", "fit": 1}, "method": "One abrupt interface between two stoichiometric slabs in vacuum, at 0 K, with the film strained to the substrate. Indices are on the axes of each space group's standard setting. Each crystal was relaxed beforehand in r²SCAN+rVV10 in VASP. The learned potential PET-MAD ranked its faces and endings, and with D3 chose the arrangement, and but for magnetic metals and some other magnets set the film's thinning and inner displacements and each slab's far face, which DFT holds as they are. r²SCAN+rVV10 in our DFT code (PAW, 480 eV, dipole correction) relaxed up to 6 Å on each side of the interface, and the same atoms of each slab alone, for up to three pairs of endings. The values are those of the pair with the highest work of separation less the cost of its two cuts, which is the potential's less what the bare slabs gain in DFT. Band edges are those of the unstrained bulk crystals in HSE06, plus any spin–orbit shift from r²SCAN in VASP, lined up by the atoms' potentials in each slab's middle, and followed to the interface along any field there.", "check_against_measurements": {"summary": "The valence offsets were compared with published measurements on 103 pairs, whatever face was measured, and the conduction offsets on 40, many of them derived from measured gaps. They were 0.91 and 0.93 eV off (root mean square). Half of the valence offsets were within 0.38 eV, but 19 missed by over 1 eV, and the worst by 3.9 eV. Sorted afterwards, those with a face that is said to be made neutral by a partly filled plane, or with a warning of a field, did no better than predicting no change, and those with a gap of over 6 eV were about 1.2 eV off. The work and the dipole are unchecked. About a fifth of the library was added after this comparison: most of its magnets, ordered alloys and semimetals, every crystal of over 24 atoms, and those with Pr, Nd or a noble gas.", "properties": {"valence offset": {"bar": "missed, with a mean error in a change of 0.92 eV, against a bar of 0.35 and 1.76 for predicting no change", "least_change_taken_as_resolved": "0.95 eV"}, "conduction offset": {"bar": "missed, with a mean error in a change of 0.70 eV, against a bar of 0.35 and 1.42 for predicting no change", "least_change_taken_as_resolved": "0.95 eV"}}}, "warnings": ["Nothing tests how far the two crystals would react in time, or whether this interface could be grown. Other faces, endings or oxygen contents can give very different values."], "caution": "Some of these results are doubtful; see the notes after them.", "substrate": {"formula": "Cu2HgSiS4", "space_group": "Pmn2_1", "lattice_lengths_A": [7.58, 6.42, 6.249], "face": "(010)", "cells_in_the_ending": 1, "outer_planes_before_relaxing": "Cu₂S₂, SiS at 0.9 Å, HgS at 1.2 Å", "on_the_relaxed_bare_face": "each element's outermost atom lies at a depth of 0.0 Å for S, 0.8 Å for Cu, 1.0 Å for Si and 1.2 Å for Hg", "hse06_gap_eV": 1.64, "r2scan_rvv10_gap_without_spin_orbit_coupling_eV": 0.74, "spin_orbit_coupling_included": true, "bare_ionisation_energy_eV": 5.91, "bare_electron_affinity_eV": 4.27}, "film": {"formula": "HfS2", "space_group": "P-3m1", "lattice_lengths_A": [3.63, 3.63, 5.885], "face": "(0001)", "cells_in_the_ending": 1, "outer_planes_before_relaxing": "S, Hf at 1.4 Å, S at 2.9 Å", "on_the_relaxed_bare_face": "each element's outermost atom lies at a depth of 0.0 Å for S and 1.4 Å for Hf", "note": "The lattice lengths are the unstrained crystal's, and the bare levels the strained film's.", "hse06_gap_eV": 1.85, "r2scan_rvv10_gap_without_spin_orbit_coupling_eV": 1.33, "spin_orbit_coupling_included": true, "bare_ionisation_energy_eV": 6.9, "bare_electron_affinity_eV": 5.06}, "fit": "4 cells of HfS₂(0001) on 1 of Cu₂HgSiS₄(010), with [1-100] along [001], in 47.4 Å² and 112 atoms; the film is strained by +4.4% and −0.6% in the plane and −1.0% along its normal", "values": {"valence_offset_eV": -1.06, "conduction_offset_eV": -0.85, "work_of_separation_J_per_m2": 0.27, "shortest_distance_across_A": 2.44, "interface_dipole_eV": -0.07, "alignment": "staggered (type II), with the lower conduction edge in HfS₂ and the higher valence edge in Cu₂HgSiS₄"}, "standard_errors": {"valence_offset_eV": 0.2, "conduction_offset_eV": 0.2, "interface_dipole_eV": 0.2}, "definitions": {"valence_offset_eV": "The film's valence edge less the substrate's.", "conduction_offset_eV": "The film's conduction edge less the substrate's.", "work_of_separation_J_per_m2": "The energy to part the interface into two relaxed slabs, with the film still strained.", "shortest_distance_across_A": "The shortest distance between an atom of the substrate and one of the film.", "interface_dipole_eV": "How far joining raises the film's levels against the substrate's, from where a common vacuum level puts them.", "standard_errors": "Rough allowances for tied endings, a field in a slab, charge in r²SCAN's bands or a semimetal's gap on the k-mesh. They aren't statistical, and leave out the method's own error."}, "search": ["the learned potential PET-MAD, with D3's dispersion, relaxed 32 placings, and has a work of separation of 0.36 J/m² for this one", "Cu₂HgSiS₄ ends, before relaxing and in one cell of its face, in Cu₂S₂, SiS at 0.9 Å, HgS at 1.2 Å", "HfS₂ ends, before relaxing and in one cell of its face, in S, Hf at 1.4 Å, S at 2.9 Å"], "other_endings": [], "bonding": "shortest distance across 2.44 Å (S–Cu, the film's atom first); contacts within 1.17 times their covalent radii and 0.7 Å of both atoms' shortest: S–Cu 4.2 per nm² at 2.44–2.46 Å", "structure": {"cell_A": [[6.249, 0.0, 0.0], [0.0, 7.58, 0.0], [0.0, 0.0, 60.48]], "symbols": "S S Cu Cu S Si Hg S S Hg Si S Cu Cu S S S S Cu Cu S Si Hg S S Hg Si S Cu Cu S S S S Cu Cu S Si Hg S S Hg Si S Cu Cu S S S S Cu Cu S Si Hg S S Hg Si S Cu Cu S S S Hf S S Hf S S Hf S S Hf S S Hf S S Hf S S Hf S S Hf S S Hf S S Hf S S Hf S S Hf S S Hf S S Hf S S Hf S S Hf S", "substrate_atoms": 64, "positions_from_the_learned_potential_A": [[5.37, 1.7, 7.1], [5.36, 5.9, 7.09], [3.3, 1.82, 7.86], [3.29, 5.77, 7.85], [2.04, 0.01, 7.73], [6.17, 0.01, 8.1], [6.19, 3.81, 8.27], [2.5, 3.79, 8.49], [5.73, 0.0, 10.22], [3.18, 0.0, 10.18], [3.1, 3.8, 10.55], [5.23, 3.79, 10.71], [0.0, 1.87, 11.4], [0.0, 5.71, 11.4], [2.28, 2.07, 11.52], [2.28, 5.52, 11.51], [5.4, 1.69, 13.54], [5.4, 5.89, 13.54], [3.13, 1.91, 13.64], [3.13, 5.67, 13.64], [2.11, 0.0, 14.37], [6.22, 0.0, 14.56], [0.04, 3.79, 14.75], [2.58, 3.79, 14.82], [5.7, 0.0, 16.65], [3.17, 0.0, 16.72], [3.1, 3.79, 16.9], [5.23, 3.79, 17.1], [0.01, 1.88, 17.83], [0.01, 5.7, 17.83], [2.28, 2.1, 17.92], [2.28, 5.48, 17.92], [5.4, 1.69, 19.96], [5.4, 5.89, 19.96], [3.13, 1.91, 20.06], [3.13, 5.67, 20.06], [2.11, 0.0, 20.79], [6.22, 0.0, 20.98], [0.04, 3.79, 21.17], [2.58, 3.79, 21.24], [5.7, 0.0, 23.07], [3.17, 0.0, 23.14], [3.1, 3.79, 23.32], [5.23, 3.79, 23.52], [0.01, 1.88, 24.25], [0.01, 5.7, 24.25], [2.28, 2.1, 24.34], [2.28, 5.48, 24.34], [5.45, 1.69, 26.41], [5.44, 5.89, 26.41], [3.19, 1.88, 26.44], [3.18, 5.68, 26.44], [2.13, 7.57, 27.13], [0.02, 7.58, 27.44], [0.12, 3.79, 27.66], [2.63, 3.78, 27.53], [5.74, 7.57, 29.55], [3.21, 7.58, 29.47], [3.1, 3.78, 29.64], [5.24, 3.78, 29.95], [0.09, 1.93, 30.67], [0.1, 5.63, 30.63], [2.33, 2.07, 30.58], [2.34, 5.5, 30.58], [4.85, 3.77, 53.39], [3.83, 1.87, 51.99], [5.93, 1.87, 50.59], [4.93, 3.77, 47.58], [3.91, 1.88, 46.17], [6.01, 1.88, 44.77], [4.93, 3.77, 41.75], [3.91, 1.88, 40.35], [6.01, 1.88, 38.94], [5.06, 3.78, 35.95], [4.0, 1.88, 34.6], [6.08, 1.88, 33.08], [4.85, 7.56, 53.39], [3.83, 5.66, 51.99], [5.93, 5.66, 50.59], [4.93, 7.56, 47.58], [3.91, 5.67, 46.17], [6.01, 5.67, 44.77], [4.93, 7.56, 41.75], [3.91, 5.67, 40.35], [6.01, 5.67, 38.94], [5.06, 7.57, 35.95], [4.0, 5.68, 34.6], [6.09, 5.68, 33.07], [1.73, 5.66, 53.39], [0.71, 3.76, 51.99], [2.81, 3.77, 50.59], [1.81, 5.67, 47.58], [0.79, 3.77, 46.17], [2.89, 3.77, 44.77], [1.81, 5.67, 41.75], [0.79, 3.77, 40.35], [2.89, 3.77, 38.94], [1.87, 5.68, 35.93], [0.9, 3.78, 34.53], [3.02, 3.78, 33.22], [1.73, 1.87, 53.39], [0.71, 7.55, 51.99], [2.81, 7.56, 50.59], [1.81, 1.88, 47.58], [0.79, 7.56, 46.17], [2.89, 7.56, 44.77], [1.81, 1.88, 41.75], [0.79, 7.56, 40.35], [2.89, 7.56, 38.94], [1.87, 1.88, 35.93], [0.89, 7.57, 34.51], [3.01, 7.57, 33.17]], "relaxed_positions_A": [[5.37, 1.7, 7.1], [5.36, 5.9, 7.09], [3.3, 1.82, 7.86], [3.29, 5.77, 7.85], [2.04, 0.01, 7.73], [6.17, 0.01, 8.1], [6.19, 3.81, 8.27], [2.5, 3.79, 8.49], [5.73, 0.0, 10.22], [3.18, 0.0, 10.18], [3.1, 3.8, 10.55], [5.23, 3.79, 10.71], [0.0, 1.87, 11.4], [0.0, 5.71, 11.4], [2.28, 2.07, 11.52], [2.28, 5.52, 11.51], [5.4, 1.69, 13.54], [5.4, 5.89, 13.54], [3.13, 1.91, 13.64], [3.13, 5.67, 13.64], [2.11, 0.0, 14.37], [6.22, 0.0, 14.56], [0.04, 3.79, 14.75], [2.58, 3.79, 14.82], [5.7, 0.0, 16.65], [3.17, 0.0, 16.72], [3.1, 3.79, 16.9], [5.23, 3.79, 17.1], [0.01, 1.88, 17.83], [0.01, 5.7, 17.83], [2.28, 2.1, 17.92], [2.28, 5.48, 17.92], [5.4, 1.69, 19.96], [5.4, 5.89, 19.96], [3.13, 1.91, 20.06], [3.13, 5.67, 20.06], [2.11, 0.0, 20.79], [6.22, 0.0, 20.98], [0.04, 3.79, 21.17], [2.58, 3.79, 21.24], [5.7, 0.0, 23.07], [3.17, 0.0, 23.14], [3.1, 3.79, 23.32], [5.23, 3.79, 23.52], [0.01, 1.88, 24.25], [0.01, 5.7, 24.25], [2.28, 2.1, 24.34], [2.28, 5.48, 24.34], [5.44, 1.69, 26.41], [5.44, 5.89, 26.41], [3.18, 1.89, 26.45], [3.18, 5.69, 26.45], [2.12, 7.58, 27.14], [0.01, 7.58, 27.44], [0.1, 3.79, 27.63], [2.62, 3.79, 27.54], [5.73, 7.58, 29.56], [3.2, 7.57, 29.47], [3.09, 3.78, 29.64], [5.24, 3.78, 29.95], [0.08, 1.93, 30.65], [0.08, 5.63, 30.63], [2.33, 2.07, 30.6], [2.33, 5.49, 30.6], [4.85, 3.78, 53.42], [3.83, 1.87, 52.02], [5.93, 1.88, 50.62], [4.93, 3.78, 47.61], [3.91, 1.88, 46.2], [6.01, 1.88, 44.8], [4.93, 3.78, 41.78], [3.91, 1.88, 40.38], [6.01, 1.88, 38.97], [5.06, 3.78, 35.98], [4.0, 1.88, 34.6], [6.09, 1.88, 33.08], [4.85, 7.57, 53.42], [3.83, 5.66, 52.02], [5.93, 5.67, 50.62], [4.93, 7.57, 47.61], [3.91, 5.67, 46.2], [6.01, 5.67, 44.8], [4.93, 7.57, 41.78], [3.91, 5.67, 40.38], [6.01, 5.67, 38.97], [5.05, 7.57, 35.98], [4.01, 5.68, 34.6], [6.09, 5.68, 33.08], [1.73, 5.67, 53.42], [0.71, 3.77, 52.02], [2.81, 3.77, 50.62], [1.81, 5.67, 47.61], [0.79, 3.78, 46.2], [2.89, 3.78, 44.8], [1.81, 5.67, 41.78], [0.79, 3.78, 40.38], [2.89, 3.78, 38.97], [1.87, 5.68, 35.95], [0.9, 3.78, 34.54], [3.01, 3.78, 33.23], [1.73, 1.88, 53.42], [0.71, 7.56, 52.02], [2.81, 7.56, 50.62], [1.81, 1.88, 47.61], [0.79, 7.57, 46.2], [2.89, 7.57, 44.8], [1.81, 1.88, 41.78], [0.79, 7.57, 40.38], [2.89, 7.57, 38.97], [1.87, 1.88, 35.95], [0.89, 7.57, 34.52], [3.01, 7.57, 33.18]], "largest_force_eV_per_A": 0.014}, "notes_on_the_results": {"warnings": ["In r²SCAN's narrower gaps the two crystals' bands overlap, so charge that passes between them may make the offsets too small."]}, "run_times": ["structure search with the learned potential PET-MAD and D3 (112 atoms): 191 s on 16 vCPUs (AMD EPYC).", "r²SCAN+rVV10 potentials and edges of a bulk crystal in our DFT code, 2 runs (3 to 16 atoms): 5 to 8 s each on 16 vCPUs (AMD EPYC).", "HSE06 band edges of a bulk crystal in our DFT code, 2 runs (3 to 16 atoms): 8 to 9 s each on 16 vCPUs (AMD EPYC).", "r²SCAN+rVV10 relaxation of a slab in our DFT code, 3 runs (48 to 112 atoms): 22 to 207 s each on 16 vCPUs (Intel Xeon).", "r²SCAN+rVV10 single point of a slab in our DFT code, 3 runs (48 to 112 atoms): 31 to 257 s each on 16 vCPUs (Intel Xeon)."]}